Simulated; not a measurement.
{"formula": "Ba10YBi9O30", "space_group": "P-1", "property": "orbital make-up of the electronic states", "method": {"name": "r²SCAN, with Löwdin's projections of the states", "program": "our DFT code", "known_error": "In our tests on 61 crystals, our DFT code and VASP agreed within 0.05 eV on a centre and 1 point on a share nine times in ten, but another choice of orbitals often changes a share by 10 to 60% of itself, and typically moves a centre by 0.1 eV, or by 0.3 for an early metal's d and 0.7 for a metal's p."}, "notes": ["Our DFT code projects the states on free atoms' orbitals, made orthogonal by Löwdin's method, and our own script averages over energy, so counts and shares are approximate.", "A shell's centre is the mean energy of the middle 80% of its filled states, over all its element's atoms, and its marks are the means around their 10% and 90% points. Its count includes its share of the bonds, so a formally empty shell has one too.", "What a shell has below the lowest energy that is counted, as in the 2s bands of N, O and F, is left out, so its count can be short.", "Energies are from the valence-band top, and states are counted down to −12 eV, or −17 for Ba 5p and Bi 6s. A shell may have gaps between its marks, so its centre is a mean and needn't be a level. Weight in a distant band can pull a mark far out, and the centre too.", "The shares of the highest filled and the lowest empty state are means over any states that are degenerate with them. Those within 0.3 eV can differ, since a flatter band nearby can outweigh that state.", "The rest of the states lies in shells that aren't named, such as most elements' outer s, or in no orbital, as between the atoms. Most metals' empty p shells aren't projected on, so their neighbours' counts and shares take in part of that weight.", "The empty d shell of Ba is projected on for the shares, and not for the counts.", "The d shells of Ba and Y are wide enough to take in part of the neighbours' states, so their weight in the filled states can be too high.", "These states are calculated without spin–orbit coupling, which would split Ba 5p and Bi 6p."], "values": {"filled_shells": {"Ba 5p": {"electrons_per_atom": 5.9, "centre_eV": -11.95, "lower_mark_eV": -12.1, "upper_mark_eV": -11.5}, "Y 4d": {"electrons_per_atom": 1.3, "centre_eV": -3.32, "lower_mark_eV": -5.7, "upper_mark_eV": -2.3}, "Bi 6s": {"electrons_per_atom": 1.3, "centre_eV": -9.04, "lower_mark_eV": -11.2, "upper_mark_eV": -1.7}, "Bi 6p": {"electrons_per_atom": 1.2, "centre_eV": -4.78, "lower_mark_eV": -6.6, "upper_mark_eV": -3.0}, "O 2p": {"electrons_per_atom": 5.1, "centre_eV": -2.82, "lower_mark_eV": -5.6, "upper_mark_eV": -1.8}}, "shares_within_0.3_eV_of_the_valence_band_top_percent": {"O 2p": 70, "Bi 6s": 22, "Bi 6p": 2, "Ba 5d": 1, "the rest": 4}, "shares_within_0.3_eV_of_the_conduction_band_bottom_percent": {"O 2p": 47, "Bi 6s": 27, "Bi 6p": 15, "Y 4d": 1, "Ba 5d": 1, "the rest": 9}, "shares_of_the_highest_filled_state_percent": {"O 2p": 71, "Bi 6s": 22, "Bi 6p": 1, "Y 4d": 1, "Ba 5d": 1, "the rest": 4}, "shares_of_the_lowest_empty_state_percent": {"O 2p": 46, "Bi 6s": 26, "Bi 6p": 17, "Ba 5d": 1, "the rest": 9}}, "structure": {"cell": {"a": 8.71, "b": 10.611, "c": 10.623, "alpha": 80.24, "beta": 66.13, "gamma": 66.17}, "sites": [["Ba", "2i", 0.0464, 0.301, 0.1007], ["Ba", "2i", 0.156, 0.8988, 0.2963], ["Ba", "2i", 0.2449, 0.5018, 0.5019], ["Ba", "2i", 0.3521, 0.0993, 0.6995], ["Ba", "2i", 0.4435, 0.7047, 0.9019], ["Y", "1a", 0, 0, 0], ["Bi", "1d", 0.5, 0, 0], ["Bi", "2i", 0.0998, 0.6023, 0.1987], ["Bi", "2i", 0.2, 0.2003, 0.3996], ["Bi", "2i", 0.2979, 0.8016, 0.6024], ["Bi", "2i", 0.4009, 0.4004, 0.7994], ["O", "2i", 0.0004, 0.8079, 0.1284], ["O", "2i", 0.036, 0.3327, 0.5931], ["O", "2i", 0.0679, 0.7672, 0.6165], ["O", "2i", 0.1323, 0.4287, 0.7868], ["O", "2i", 0.1615, 0.8702, 0.8094], ["O", "2i", 0.1941, 0.0059, 0.532], ["O", "2i", 0.2039, 0.3955, 0.2683], ["O", "2i", 0.2346, 0.535, 0.9918], ["O", "2i", 0.2634, 0.9742, 0.012], ["O", "2i", 0.3313, 0.6326, 0.1864], ["O", "2i", 0.3655, 0.0662, 0.207], ["O", "2i", 0.4008, 0.2058, 0.9318], ["O", "2i", 0.404, 0.5959, 0.67], ["O", "2i", 0.4344, 0.7337, 0.394], ["O", "2i", 0.4697, 0.1671, 0.4128]], "relaxed_in": "r²SCAN", "starting_structure": "a guess, made by putting other elements into another crystal's structure, and relaxing or resizing it with learned potentials"}, "ground_state": {"method": "r²SCAN", "program": "our DFT code", "energy_above_hull_meV_per_atom": 0, "magnetic_order": "none"}, "notes_on_the_results": {"notes": ["The highest energy at which Ba 5p holds most of the states is −11.78 eV, with no empty range between that and the next filled states.", "The remaining notes are on the crystal's structure and ground state.", "At its size, the gap in r²SCAN is typically 20 to 40% too narrow, by our tests, and can be under half the real one."]}, "run_times": {"this_property": ["Our DFT code, r²SCAN single point with density of states, 2 runs (50 atoms, 36 k-points, 288-point k-mesh for the density of states): 17 to 18 min each on 16 vCPUs (AMD EPYC).", "Of these, the runs added for the analysis of the shells (methods run: r²SCAN) used 4.6 vCPU-hours.", "Of these, the runs added for the analysis of the band edges (methods run: r²SCAN) used 4.7 vCPU-hours.", "A calculation may also rest on runs that weren't added for it."]}}